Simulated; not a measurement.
{"formula": "RaGd2F8", "space_group": "C2/m", "property": "magnetic ordering temperature, exchange couplings and magnons", "method": {"name": "r²SCAN fit to collinear orders' energies, with a classical Monte Carlo", "program": "The DFT code and UppASD 6.0.2", "known_error": "Our tests had too few crystals with such spins to give its error."}, "notes": ["These values belong to the calculated collinear order, which may well not be the real one, and another order would have others.", "The couplings are from the energies of collinear orders, with the relaxed crystal held. 16 runs were made, in cells of up to 22 atoms. The k-meshes have 30 to 72 points.", "The model leaves out anisotropy, which can hold a collinear order against a small gain.", "The Curie–Weiss temperature is much rougher than an ordering temperature, and can have the wrong sign where couplings compete.", "A coupling's neighbours are the number of such pairs that an atom of its first site has, on average.", "With the same couplings, quantum spins S would have mean-field and Curie–Weiss temperatures (S + 1)/S times as large as these classical ones.", "The model leaves out the spins' dipolar energy, which matters where they order at a few kelvin.", "The values leave out spin–orbit coupling.", "The remaining notes are on the crystal's structure and ground state.", "Nearly all the compounds of Ra from which the hull is built are copies of like elements' compounds, so a missing competing phase is likelier than usual.", "The gap of a halide in r²SCAN is typically 25 to 35% too narrow, by our tests.", "With spin–orbit coupling a gap in r²SCAN is usually too narrow, so it needn't be nearer the real one than the gap without.", "r²SCAN can choose the wrong magnetic order, or give one to a crystal that really has none."], "caution": "Some of these results are doubtful; see the notes after them.", "values": {"curie_temperature_K": null, "mean_field_temperature_K": null, "curie_weiss_temperature_K": -0.37, "model_keeps_the_order": false, "magnon_bandwidth_meV": null, "mean_spins_with_what_they_induce_μB": {"Gd": 7.0}, "chief_couplings": [{"pair": "Gd–Gd", "distance_Å": 3.78, "neighbours": 1, "J_meV": -0.09}, {"pair": "Gd–Gd", "distance_Å": 3.9, "neighbours": 2, "J_meV": 0.05}, {"pair": "Gd–Gd", "distance_Å": 4.36, "neighbours": 2, "J_meV": -0.05}]}, "structure": {"cell": {"a": 7.122, "b": 10.763, "c": 4.358, "beta": 99.4}, "sites": [["Ra", "2a", 0, 0, 0], ["Gd", "4h", 0, 0.3244, 0.5], ["F", "4g", 0, 0.2604, 0], ["F", "4i", 0.3933, 0, 0.2246], ["F", "8j", 0.1865, 0.1408, 0.5593]], "relaxed_in": "r²SCAN", "starting_structure": "a guess, made by putting other elements into another crystal's structure, with its cell estimated from like compounds, by learned potentials and a fit to DFT's volumes"}, "ground_state": {"method": "r²SCAN", "program": "dft", "energy_above_hull_meV_per_atom": 0, "magnetic_order": "ferromagnetic", "kind_of_order_is_decided_in_this_method": false}, "notes_on_the_results": {"notes": ["They are fitted to E = −Σ J e·e over pairs of unit vectors, so a positive J favours parallel spins. There are 7 couplings, out to 7.0 Å, which take in those of longer bonds. Of the couplings, 4 are too small to tell from none, and taken as none. The fit has no separate term for one bond within that reach, at 6.27 Å, so its coupling is either missing or taken in by others. The fit misses the energies by 0.00 meV per spin, where those energies span 0.29 meV per spin. One of the orders lies 0.20 meV per spin below the calculated order.", "All of one atom's couplings add up to: Gd −0.10 meV.", "Cooled in UppASD, the model ends in another collinear order, 0.19 meV per spin below this order. In that state the Gd–Gd pairs at 3.78 Å that are parallel in this order have a mean cosine of −1.00, and the Gd–Gd pairs at 4.36 Å that are parallel in this order have a mean cosine of −1.00.", "In a classical Monte Carlo (UppASD) the cooled state orders at 0.74 K, against 1.1 K in mean field. Since that state isn't the collinear order that was calculated, neither of its temperatures is given as a value.", "The remaining notes are on the crystal's structure and ground state.", "The magnetic order is undecided, since the lowest states are too close to rank with confidence.", "The gap depends on the order: in r²SCAN and on the same k-points, another state, with opposed spins and no net moment, has a gap that is 0.14 eV wider."]}, "run_times": {"this_property": ["r²SCAN single point, 5 runs (spin-polarised): from 81 s to 2.3 min (both of those: 22 atoms, 30 k-points) on 4 vCPUs (Intel Xeon), summing to 8.5 min.", "r²SCAN single point, 11 runs (22 atoms, spin-polarised): from 19 s to 81 s (both of those: 36 k-points) on 16 vCPUs (Intel Xeon), summing to 6.7 min.", "UppASD, classical Heisenberg Monte Carlo temperature scan with the model's ground state (2 spins and 5 couplings per cell, supercells of some thousands of spins): 45 s on 16 vCPUs (AMD EPYC).", "Together these used 2.6 vCPU-hours."]}}